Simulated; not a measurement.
{"formula": "Mg3Pd20Si6", "space_group": "Fm-3m", "property": "Bader charges", "method": {"name": "r²SCAN, with Bader's analysis of the density", "program": "our DFT code", "known_error": "In our tests on over 100 crystals, our DFT code's and VASP's mean charges of an element differed by 0.01 e in the median, and by about 0.3 e at most, in perchlorates, where our DFT code's match a calculation with all the electrons."}, "notes": ["Sites are numbered by element in the order of the structure's list, and are given only where an element's atoms differ by 0.05 e or more.", "A Bader charge is not an oxidation state: in a salt it's usually smaller, and in an alloy it also counts how the atoms share the space.", "Our own script averages the atoms' charges, and gives any maximum of the density on a bond between two like atoms of a non-metal or metalloid to those atoms.", "Electrons between the atoms, as in an electride, count as an atom's unless the density has a maximum there."], "structure": {"cell": {"a": 12.059}, "sites": [["Mg", "4a", 0, 0, 0], ["Mg", "8c", 0.25, 0.25, 0.25], ["Pd", "32f", 0.3804, 0.3804, 0.3804], ["Pd", "48h", 0, 0.1707, 0.1707], ["Si", "24e", 0.2708, 0, 0]], "relaxed_in": "r²SCAN", "starting_structure": "a guess, made by putting other elements into another crystal's structure, and relaxing or resizing it with learned potentials"}, "values": {"mean_charges_e": {"Mg": 1.62, "Pd": -0.54, "Si": 0.98}, "charges_of_unlike_sites_e": {"Pd1": -0.57, "Pd2": -0.51}, "mean_basin_volumes_Å3": {"Mg": 6.2, "Pd": 18.2, "Si": 9.4}}, "ground_state": {"method": "r²SCAN", "program": "our DFT code", "energy_above_hull_meV_per_atom": 6, "magnetic_order": "none"}, "run_times": {"this_property": ["Our DFT code, r²SCAN single point with Bader charges (29 atoms, 6×6×6 k-mesh): 24 s on 16 vCPUs (Intel Xeon)."]}}